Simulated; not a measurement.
{"material": "F-43m BeTe(110) on Fd-3m ZnGa₂O₄(110)", "family": "junctions of semiconductors and insulators", "design": {"substrate": "ZnGa2O4", "film": "BeTe", "fit": 1}, "method": "One abrupt interface between two stoichiometric slabs in vacuum, at 0 K, with the film strained to the substrate. Indices are on the axes of each space group's standard setting. Each crystal was relaxed beforehand in r²SCAN+rVV10 in VASP. The learned potential PET-MAD ranked its faces and endings, and with D3 chose the arrangement, and but for magnetic metals and some other magnets set the film's thinning and inner displacements and each slab's far face, which DFT holds as they are. r²SCAN+rVV10 in our DFT code (PAW, 480 eV, dipole correction) relaxed up to 6 Å on each side of the interface, and the same atoms of each slab alone, for up to three pairs of endings. The values are those of the pair with the highest work of separation less the cost of its two cuts, which is the potential's less what the bare slabs gain in DFT. Band edges are those of the unstrained bulk crystals in HSE06, plus any spin–orbit shift from r²SCAN in VASP, lined up by the atoms' potentials in each slab's middle, and followed to the interface along any field there.", "check_against_measurements": {"summary": "The valence offsets were compared with published measurements on 103 pairs, whatever face was measured, and the conduction offsets on 40, many of them derived from measured gaps. They were 0.91 and 0.93 eV off (root mean square). Half of the valence offsets were within 0.38 eV, but 19 missed by over 1 eV, and the worst by 3.9 eV. Sorted afterwards, those with a face that is said to be made neutral by a partly filled plane, or with a warning of a field, did no better than predicting no change, and those with a gap of over 6 eV were about 1.2 eV off. The work and the dipole are unchecked. About a fifth of the library was added after this comparison: most of its magnets, ordered alloys and semimetals, every crystal of over 24 atoms, and those with Pr, Nd or a noble gas.", "properties": {"valence offset": {"bar": "missed, with a mean error in a change of 0.92 eV, against a bar of 0.35 and 1.76 for predicting no change", "least_change_taken_as_resolved": "0.95 eV"}, "conduction offset": {"bar": "missed, with a mean error in a change of 0.70 eV, against a bar of 0.35 and 1.42 for predicting no change", "least_change_taken_as_resolved": "0.95 eV"}}}, "known_limit": "Our DFT code often warns that a k-mesh, which is shifted off Γ, lacks the crystal's symmetry. For 107 bulk crystals with that warning, the HSE06 gaps were within 0.1 eV of VASP's. Its effect on the slabs is untested.", "warnings": ["Nothing tests how far the two crystals would react in time, or whether this interface could be grown. Other faces, endings or oxygen contents can give very different values."], "caution": "Some of these results are doubtful; see the notes after them.", "substrate": {"formula": "ZnGa2O4", "space_group": "Fd-3m", "lattice_lengths_A": [8.322, 8.322, 8.322], "face": "(110)", "cells_in_the_ending": 1, "outer_planes_before_relaxing": "GaO₂, Zn₂Ga₂O₄ at 1.6 Å, Ga₂O₄ at 3.1 Å (the cut goes through a plane of Ga₂O₄, and leaves it partly filled, with GaO₂)", "on_the_relaxed_bare_face": "each element's outermost atom lies at a depth of 0.0 Å for O, 0.4 Å for Ga and 1.4 Å for Zn", "hse06_gap_eV": 4.42, "r2scan_rvv10_gap_without_spin_orbit_coupling_eV": 3.2, "spin_orbit_coupling_included": true, "bare_ionisation_energy_eV": 8.62, "bare_electron_affinity_eV": 4.2}, "film": {"formula": "BeTe", "space_group": "F-43m", "lattice_lengths_A": [5.645, 5.645, 5.645], "face": "(110)", "cells_in_the_ending": 1, "outer_planes_before_relaxing": "BeTe, BeTe at 2.0 Å", "on_the_relaxed_bare_face": "each element's outermost atom lies at a depth of 0.0 Å for Te and 0.6 Å for Be", "note": "The lattice lengths are the unstrained crystal's, and the bare levels the strained film's.", "hse06_gap_eV": 2.38, "r2scan_rvv10_gap_without_spin_orbit_coupling_eV": 2.3, "spin_orbit_coupling_included": true, "bare_ionisation_energy_eV": 5.63, "bare_electron_affinity_eV": 3.24}, "fit": "2 cells of BeTe(110) on 1 of ZnGa₂O₄(110), with [001] along [1-10], in 49.0 Å² and 138 atoms; the film is strained by +4.2% and +4.2% in the plane and −1.6% along its normal", "values": {"valence_offset_eV": 3.02, "conduction_offset_eV": 0.98, "work_of_separation_J_per_m2": 1.91, "shortest_distance_across_A": 1.49, "interface_dipole_eV": 0.03, "alignment": "staggered (type II), with the lower conduction edge in ZnGa₂O₄ and the higher valence edge in BeTe"}, "standard_errors": {}, "definitions": {"valence_offset_eV": "The film's valence edge less the substrate's.", "conduction_offset_eV": "The film's conduction edge less the substrate's.", "work_of_separation_J_per_m2": "The energy to part the interface into two relaxed slabs, with the film still strained.", "shortest_distance_across_A": "The shortest distance between an atom of the substrate and one of the film.", "interface_dipole_eV": "How far joining raises the film's levels against the substrate's, from where a common vacuum level puts them."}, "search": ["the learned potential PET-MAD, with D3's dispersion, relaxed 32 placings, and has a work of separation of 2.01 J/m² for this one", "ZnGa₂O₄ ends, before relaxing and in one cell of its face, in GaO₂, Zn₂Ga₂O₄ at 1.6 Å, Ga₂O₄ at 3.1 Å (the cut goes through a plane of Ga₂O₄, and leaves it partly filled, with GaO₂)", "BeTe ends, before relaxing and in one cell of its face, in BeTe, BeTe at 2.0 Å"], "other_endings": [], "bonding": "shortest distance across 1.49 Å (Be–O, the film's atom first); contacts within 1.17 times their covalent radii and 0.7 Å of both atoms' shortest: Be–O 6.1 per nm² at 1.49–1.65 Å, Te–Zn 2.0 per nm² at 2.62 Å, Te–Ga 6.1 per nm² at 2.77–2.90 Å", "structure": {"cell_A": [[5.885, 0.0, 0.0], [0.0, 8.322, 0.0], [0.0, 0.0, 53.76]], "symbols": "O Ga O Zn Zn Ga Ga O O O O O O Ga Ga O O Zn Zn Ga Ga O O O O O O Ga Ga O O Zn Zn Ga Ga O O O O O O Ga Ga O O Zn Zn Ga Ga O O O O O O Ga Ga O O Zn Zn Ga Ga O O O O O O Ga Ga O O Zn Zn Ga Ga O O O O O O Ga Ga O O Zn Zn Ga Ga O O O O O Ga O Be Te Be Te Be Te Be Te Be Te Be Te Be Te Be Te Be Te Be Te Be Te Be Te Be Te Be Te Be Te Be Te Be Te Be Te Be Te Be Te", "substrate_atoms": 98, "positions_from_the_learned_potential_A": [[2.95, 4.87, 7.23], [2.95, 3.18, 7.66], [2.94, 1.29, 7.61], [2.94, 6.18, 8.63], [5.88, 3.94, 9.24], [1.6, 0.92, 9.02], [4.28, 0.91, 9.02], [4.34, 2.92, 8.99], [4.46, 7.41, 8.94], [1.55, 2.93, 8.98], [1.43, 7.41, 8.94], [2.94, 1.16, 10.39], [0.0, 0.96, 10.12], [0.0, 7.22, 10.2], [2.94, 3.12, 10.47], [2.94, 5.07, 10.5], [0.0, 5.3, 10.51], [5.88, 2.03, 11.83], [2.94, 8.23, 11.91], [4.4, 5.24, 11.85], [1.49, 5.24, 11.85], [1.31, 7.18, 11.84], [1.58, 3.22, 11.87], [4.57, 7.18, 11.84], [4.31, 3.22, 11.87], [0.0, 5.3, 13.18], [2.94, 5.11, 13.18], [2.94, 3.12, 13.31], [0.0, 7.28, 13.31], [0.0, 0.95, 13.45], [2.94, 1.14, 13.45], [2.94, 6.24, 14.79], [0.0, 4.16, 14.79], [1.47, 1.04, 14.79], [4.41, 1.04, 14.79], [4.28, 3.03, 14.79], [4.55, 7.38, 14.79], [1.61, 3.03, 14.79], [1.34, 7.38, 14.79], [2.94, 1.14, 16.12], [0.0, 0.95, 16.12], [0.0, 7.28, 16.26], [2.94, 3.12, 16.26], [2.94, 5.11, 16.39], [0.0, 5.3, 16.39], [0.0, 2.08, 17.73], [2.94, 0.0, 17.73], [4.41, 5.2, 17.73], [1.47, 5.2, 17.73], [1.34, 7.19, 17.73], [1.61, 3.22, 17.73], [4.55, 7.19, 17.73], [4.28, 3.22, 17.73], [0.0, 5.3, 19.07], [2.94, 5.11, 19.07], [2.94, 3.12, 19.2], [0.0, 7.28, 19.2], [0.0, 0.95, 19.33], [2.94, 1.14, 19.33], [2.94, 6.24, 20.67], [0.0, 4.16, 20.67], [1.47, 1.04, 20.67], [4.41, 1.04, 20.67], [4.28, 3.03, 20.67], [4.55, 7.38, 20.67], [1.61, 3.03, 20.67], [1.34, 7.38, 20.67], [2.94, 1.14, 22.01], [0.0, 0.95, 22.01], [0.0, 7.28, 22.14], [2.94, 3.12, 22.14], [2.94, 5.11, 22.28], [0.0, 5.3, 22.28], [5.88, 2.07, 23.61], [2.94, 8.31, 23.56], [4.42, 5.19, 23.6], [1.47, 5.19, 23.6], [1.33, 7.19, 23.64], [1.6, 3.21, 23.62], [4.55, 7.18, 23.62], [4.29, 3.21, 23.62], [5.88, 5.29, 24.97], [2.94, 5.11, 24.93], [2.95, 3.11, 25.05], [5.87, 7.27, 25.06], [0.0, 0.95, 25.3], [2.98, 1.11, 25.17], [2.95, 6.27, 26.5], [5.85, 4.14, 26.56], [1.55, 1.01, 26.47], [4.4, 1.04, 26.63], [4.25, 3.03, 26.54], [4.59, 7.36, 26.6], [1.57, 3.02, 26.5], [1.26, 7.36, 26.62], [2.89, 1.19, 27.8], [2.88, 3.13, 27.95], [2.94, 5.04, 28.02], [4.03, 0.9, 45.93], [2.94, 7.14, 46.53], [1.51, 7.14, 44.53], [0.07, 0.9, 44.49], [4.43, 0.9, 42.52], [2.99, 7.14, 42.53], [1.5, 7.14, 40.58], [0.05, 0.9, 40.57], [4.44, 0.89, 38.61], [3.0, 7.14, 38.61], [1.5, 7.14, 36.65], [0.05, 0.9, 36.65], [4.44, 0.89, 34.68], [3.0, 7.14, 34.68], [1.47, 7.14, 32.74], [0.04, 0.89, 32.72], [4.4, 0.91, 30.72], [3.02, 7.13, 30.85], [5.85, 7.24, 27.62], [0.06, 1.0, 28.95], [4.03, 5.06, 45.93], [2.94, 2.98, 46.53], [1.51, 2.98, 44.53], [0.07, 5.06, 44.49], [4.43, 5.06, 42.52], [2.99, 2.98, 42.53], [1.5, 2.97, 40.58], [0.05, 5.06, 40.57], [4.44, 5.06, 38.61], [3.0, 2.98, 38.61], [1.5, 2.97, 36.65], [0.05, 5.06, 36.65], [4.44, 5.06, 34.68], [3.0, 2.98, 34.68], [1.46, 2.96, 32.7], [0.09, 5.05, 32.79], [4.44, 5.09, 30.93], [3.06, 3.01, 30.74], [2.22, 5.66, 29.15], [5.84, 5.21, 28.96]], "relaxed_positions_A": [[2.95, 4.87, 7.23], [2.95, 3.18, 7.66], [2.94, 1.29, 7.61], [2.94, 6.18, 8.63], [5.88, 3.94, 9.24], [1.6, 0.92, 9.02], [4.28, 0.91, 9.02], [4.34, 2.92, 8.99], [4.46, 7.41, 8.94], [1.55, 2.93, 8.98], [1.43, 7.41, 8.94], [2.94, 1.16, 10.39], [0.0, 0.96, 10.12], [0.0, 7.22, 10.2], [2.94, 3.12, 10.47], [2.94, 5.07, 10.5], [0.0, 5.3, 10.51], [5.88, 2.03, 11.83], [2.94, 8.23, 11.91], [4.4, 5.24, 11.85], [1.49, 5.24, 11.85], [1.31, 7.18, 11.84], [1.58, 3.22, 11.87], [4.57, 7.18, 11.84], [4.31, 3.22, 11.87], [0.0, 5.3, 13.18], [2.94, 5.11, 13.18], [2.94, 3.12, 13.31], [0.0, 7.28, 13.31], [0.0, 0.95, 13.45], [2.94, 1.14, 13.45], [2.94, 6.24, 14.79], [0.0, 4.16, 14.79], [1.47, 1.04, 14.79], [4.41, 1.04, 14.79], [4.28, 3.03, 14.79], [4.55, 7.38, 14.79], [1.61, 3.03, 14.79], [1.34, 7.38, 14.79], [2.94, 1.14, 16.12], [0.0, 0.95, 16.12], [0.0, 7.28, 16.26], [2.94, 3.12, 16.26], [2.94, 5.11, 16.39], [0.0, 5.3, 16.39], [0.0, 2.08, 17.73], [2.94, 0.0, 17.73], [4.41, 5.2, 17.73], [1.47, 5.2, 17.73], [1.34, 7.19, 17.73], [1.61, 3.22, 17.73], [4.55, 7.19, 17.73], [4.28, 3.22, 17.73], [0.0, 5.3, 19.07], [2.94, 5.11, 19.07], [2.94, 3.12, 19.2], [0.0, 7.28, 19.2], [0.0, 0.95, 19.33], [2.94, 1.14, 19.33], [2.94, 6.24, 20.67], [0.0, 4.16, 20.67], [1.47, 1.04, 20.67], [4.41, 1.04, 20.67], [4.28, 3.03, 20.67], [4.55, 7.38, 20.67], [1.61, 3.03, 20.67], [1.34, 7.38, 20.67], [2.94, 1.14, 22.01], [0.0, 0.95, 22.01], [0.0, 7.28, 22.14], [2.94, 3.12, 22.14], [2.94, 5.11, 22.28], [0.0, 5.3, 22.28], [5.88, 2.07, 23.64], [2.94, 8.31, 23.59], [4.41, 5.19, 23.61], [1.47, 5.19, 23.62], [1.33, 7.19, 23.62], [1.6, 3.21, 23.6], [4.55, 7.18, 23.61], [4.28, 3.21, 23.6], [5.88, 5.29, 24.96], [2.94, 5.12, 24.92], [2.95, 3.11, 25.06], [5.86, 7.28, 25.07], [0.0, 0.95, 25.29], [2.98, 1.11, 25.17], [2.95, 6.26, 26.52], [5.85, 4.14, 26.58], [1.55, 1.0, 26.48], [4.41, 1.05, 26.66], [4.25, 3.04, 26.52], [4.59, 7.36, 26.59], [1.57, 3.02, 26.48], [1.26, 7.36, 26.6], [2.89, 1.2, 27.8], [2.87, 3.14, 27.96], [2.92, 5.04, 28.02], [4.04, 0.88, 45.97], [2.94, 7.12, 46.57], [1.51, 7.12, 44.57], [0.08, 0.88, 44.53], [4.44, 0.88, 42.56], [2.99, 7.12, 42.57], [1.5, 7.12, 40.61], [0.06, 0.88, 40.61], [4.45, 0.88, 38.65], [3.0, 7.12, 38.65], [1.5, 7.12, 36.69], [0.06, 0.88, 36.68], [4.45, 0.88, 34.72], [3.0, 7.12, 34.72], [1.49, 7.12, 32.78], [0.05, 0.87, 32.75], [4.41, 0.89, 30.78], [3.02, 7.11, 30.88], [5.85, 7.23, 27.62], [0.06, 0.98, 28.96], [4.04, 5.04, 45.97], [2.94, 2.96, 46.57], [1.51, 2.96, 44.57], [0.08, 5.04, 44.53], [4.44, 5.04, 42.56], [2.99, 2.96, 42.57], [1.5, 2.96, 40.61], [0.06, 5.04, 40.61], [4.45, 5.04, 38.65], [3.0, 2.96, 38.65], [1.5, 2.96, 36.69], [0.06, 5.04, 36.68], [4.45, 5.04, 34.72], [3.0, 2.96, 34.72], [1.48, 2.95, 32.74], [0.1, 5.03, 32.82], [4.44, 5.07, 30.98], [3.06, 2.99, 30.77], [2.2, 5.67, 29.16], [5.82, 5.21, 28.98]], "largest_force_eV_per_A": 0.037}, "notes_on_the_results": {"warnings": ["ZnGa₂O₄'s bare levels, and so the dipole, are those of its partly filled plane, and may be far from a real surface's. So may the line-up, where the crystals hardly bond.", "In the slab of BeTe, the elements' potentials have shifted from the bulk's by amounts that differ by 0.30 eV, and their mean places its edges.", "The joined cell has rearranged, moving an atom of Be in BeTe by 2.8 Å, and another search could end elsewhere."]}, "run_times": ["structure search with the learned potential PET-MAD and D3 (138 atoms): 345 s on 16 vCPUs (AMD EPYC).", "r²SCAN+rVV10 potentials and edges of a bulk crystal in our DFT code, 2 runs (2 to 14 atoms): 4 s each on 16 vCPUs (AMD EPYC).", "HSE06 band edges of a bulk crystal in our DFT code, 2 runs (2 to 14 atoms): 6 to 18 s each on 16 vCPUs (Intel Xeon).", "r²SCAN+rVV10 relaxation of a slab in our DFT code, 3 runs (40 to 138 atoms): 23 to 390 s each on 16 vCPUs (AMD EPYC, Intel Xeon).", "r²SCAN+rVV10 single point of a slab in our DFT code, 3 runs (40 to 138 atoms): 33 to 337 s each on 16 vCPUs (AMD EPYC, Intel Xeon)."]}